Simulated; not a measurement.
{"series": "Substitutional Sn at the ⟨100⟩ edge dislocation in bcc elements", "what_changes": "the host", "about": "These values are gathered from the members' own records, and the series may have further members that aren't given here. A pair of members is compared in the methods that have both. The methods disagree on it if two put it in opposite orders, each by more than any stated margin, and it's otherwise too close to tell if one is within that margin. Signs are counted likewise. A percentage is null where the mean size is within the margin. Agreement between methods doesn't show that they're right.", "quantities": [{"quantity": "the binding energy at the best place found, in eV (positive for attraction)", "methods_and_checks": ["Plane-wave PAW DFT, on periodic arrays of dislocations 1 to 4 nm apart. PBEsol relaxed the structures, or RPBE those of Fe, Co and Ni, and the other methods are single points. This kind of calculation narrowly missed its check against measurements. r²SCAN gave 9 of 13 bindings within a factor of 1.5 (median error 18%), while H in Al, N in Fe, O in Ta and Ag in Al were 36 to 70% too weak. Differences between like cases had 13 of 16 signs right, but a median error of 53%, where 50% was allowed. That covers only the hosts Al, Fe, Ni, Cu, Ag, Ta and W."], "members": [{"member": "Mo", "PBEsol": 1.44, "r²SCAN": 1.45, "RPBE": 1.41}, {"member": "Ta", "PBEsol": 0.48, "r²SCAN": 0.51, "RPBE": 0.49}, {"member": "W", "PBEsol": 1.8, "r²SCAN": 1.76, "RPBE": 1.76}], "agreement": {"margin": 0.03, "all methods": {"on_each_member's_sign": {"agree": 3, "disagree": 0}, "on_each_pair's_order": {"agree": 3, "disagree": 0}}, "r²SCAN against PBEsol": {"on_each_member's_sign": {"agree": 3, "disagree": 0}, "on_each_pair's_order": {"agree": 3, "disagree": 0}, "mean_difference": 0.0, "mean_absolute_difference_as_percent_of_the_mean_size": 2.2, "mean_absolute_difference_in_changes_between_members_as_percent_of_their_mean_size": 5.3}, "RPBE against PBEsol": {"on_each_member's_sign": {"agree": 3, "disagree": 0}, "on_each_pair's_order": {"agree": 3, "disagree": 0}, "mean_difference": -0.02, "mean_absolute_difference_as_percent_of_the_mean_size": 2.2, "mean_absolute_difference_in_changes_between_members_as_percent_of_their_mean_size": 3.8}}}]}